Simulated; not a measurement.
{"series": "Paramagnetic pairs with an interstitial H in wurtzite AlN, at the charge -1", "what_changes": "its partner (a small v is a vacancy)", "about": "These values are gathered from the members' own records, and the series may have further members that aren't given here. A pair of members is compared in the methods that have both. The methods disagree on it if two put it in opposite orders, each by more than any stated margin, and it's otherwise too close to tell if one is within that margin. Signs are counted likewise. A percentage is null where the mean size is within the margin. Agreement between methods doesn't show that they're right.", "quantities": [{"quantity": "the principal hyperfine coupling of ²⁷Al, for the shell and along the axis where it's largest in HSE06, in MHz", "methods_and_checks": ["These are calculated by DFT in VASP, in HSE06, a dielectric-dependent PBE0, r²SCAN and PBEsol, all at HSE06's static structure, with no spin–orbit coupling. Even in the hybrids, a small isotropic part can be off by tens of per cent or more for that reason, as each record's tests on radicals show. Each cell has one k-point. For the same spin density a coupling goes as 1/S. Against measured couplings, HSE06's median error in size was 7% for nuclei other than transition-metal guests' own, which passed our check, and 39% for those, which missed it: d³ and d⁵ ions were too small, and the d⁷ and d⁸ ions of Co, Ni and Cu too large."], "members": [{"member": "Be_Al, S = 1/2", "note": "never the lowest charge. In PBEsol this coupling differs between the one k-point and a mesh by 14% of the larger.", "HSE06": 52.0, "DD-PBE0": 52.6, "r²SCAN": 56.2, "PBEsol": 57.8}, {"member": "C_N, S = 1/2", "note": "never the lowest charge", "HSE06": 195.0, "DD-PBE0": 196.0, "r²SCAN": 199.0, "PBEsol": 186.0}, {"member": "Ca_Al, S = 1/2", "note": "never the lowest charge", "HSE06": 45.4, "DD-PBE0": 46.0, "r²SCAN": 48.9, "PBEsol": 49.8}, {"member": "Ge_Al, S = 1/2", "note": "never the lowest charge. In PBEsol this coupling differs between the one k-point and a mesh by 51% of the larger.", "HSE06": 7.71, "DD-PBE0": 7.7, "r²SCAN": 8.66, "PBEsol": 12.2}, {"member": "H_i, S = 1/2", "note": "never the lowest charge", "HSE06": 48.4, "DD-PBE0": 49.0, "r²SCAN": 52.8, "PBEsol": 56.0}, {"member": "Hf_Al, S = 1/2", "note": "In PBEsol this coupling differs between the one k-point and a mesh by 34% of the larger.", "HSE06": 34.2, "DD-PBE0": 34.5, "r²SCAN": 36.8, "PBEsol": 42.7}, {"member": "Mg_Al, S = 1/2", "note": "never the lowest charge", "DD-PBE0": 50.0, "r²SCAN": 53.4}, {"member": "N_i, S = 1/2", "note": "never the lowest charge", "HSE06": -29.7, "DD-PBE0": -29.5, "r²SCAN": -24.8, "PBEsol": -21.3}, {"member": "Ti_Al, S = 1/2", "note": "the PAW file's error in its metal's a is large. In PBEsol this coupling differs between the one k-point and a mesh by 10% of the larger.", "HSE06": 26.1, "DD-PBE0": 26.6, "r²SCAN": 32.2, "PBEsol": 40.2}, {"member": "Zn_Al, S = 1/2", "note": "never the lowest charge", "HSE06": 45.1, "DD-PBE0": 45.6, "r²SCAN": 48.5}, {"member": "Zr_Al, S = 1/2", "note": "a small coupling of Zr is rough; the PAW file's error in its metal's a is large. In PBEsol this coupling differs between the one k-point and a mesh by 11% of the larger.", "HSE06": 57.4, "DD-PBE0": 57.9, "r²SCAN": 63.2, "PBEsol": 67.8}, {"member": "v_Al, S = 1/2", "HSE06": -29.4, "DD-PBE0": -29.2, "r²SCAN": -27.9, "PBEsol": -20.5}, {"member": "v_N, S = 1/2", "HSE06": 290.0, "DD-PBE0": 290.0, "r²SCAN": 300.0, "PBEsol": 269.0}]}, {"quantity": "the principal hyperfine coupling of ¹⁴N, for the shell and along the axis where it's largest in HSE06, in MHz", "methods_and_checks": ["These are calculated by DFT in VASP, in HSE06, a dielectric-dependent PBE0, r²SCAN and PBEsol, all at HSE06's static structure, with no spin–orbit coupling. Even in the hybrids, a small isotropic part can be off by tens of per cent or more for that reason, as each record's tests on radicals show. Each cell has one k-point. For the same spin density a coupling goes as 1/S. Against measured couplings, HSE06's median error in size was 7% for nuclei other than transition-metal guests' own, which passed our check, and 39% for those, which missed it: d³ and d⁵ ions were too small, and the d⁷ and d⁸ ions of Co, Ni and Cu too large."], "members": [{"member": "Be_Al, S = 1/2", "note": "never the lowest charge", "HSE06": 28.5, "DD-PBE0": 28.4, "r²SCAN": 31.2, "PBEsol": 25.6}, {"member": "C_N, S = 1/2", "note": "never the lowest charge", "HSE06": 11.4, "DD-PBE0": 11.4, "r²SCAN": 12.9, "PBEsol": 11.0}, {"member": "Ca_Al, S = 1/2", "note": "never the lowest charge", "HSE06": 29.4, "DD-PBE0": 29.3, "r²SCAN": 32.7, "PBEsol": 26.1}, {"member": "Ge_Al, S = 1/2", "note": "never the lowest charge", "HSE06": 88.7, "DD-PBE0": 88.4, "r²SCAN": 92.6, "PBEsol": 76.3}, {"member": "H_i, S = 1/2", "note": "never the lowest charge", "HSE06": 28.7, "DD-PBE0": 28.7, "r²SCAN": 31.7, "PBEsol": 28.1}, {"member": "Hf_Al, S = 1/2", "note": "In PBEsol this coupling differs between the one k-point and a mesh by 15% of the larger.", "HSE06": 29.8, "DD-PBE0": 29.9, "r²SCAN": 32.8, "PBEsol": 31.7}, {"member": "Mg_Al, S = 1/2", "note": "never the lowest charge", "HSE06": 29.5, "DD-PBE0": 29.4, "r²SCAN": 32.3, "PBEsol": 26.5}, {"member": "N_i, S = 1/2", "note": "never the lowest charge", "HSE06": 127.0, "DD-PBE0": 126.0, "r²SCAN": 129.0, "PBEsol": 119.0}, {"member": "Ti_Al, S = 1/2", "note": "the PAW file's error in its metal's a is large", "HSE06": -3.93, "DD-PBE0": -3.9, "r²SCAN": -2.42, "PBEsol": -4.15}, {"member": "Zn_Al, S = 1/2", "note": "never the lowest charge", "HSE06": 26.8, "DD-PBE0": 26.7, "r²SCAN": 29.1, "PBEsol": 23.9}, {"member": "Zr_Al, S = 1/2", "note": "a small coupling of Zr is rough; the PAW file's error in its metal's a is large. In PBEsol this coupling differs between the one k-point and a mesh by 17% of the larger.", "HSE06": 12.1, "DD-PBE0": 12.2, "r²SCAN": 14.0, "PBEsol": 15.8}, {"member": "v_Al, S = 1/2", "HSE06": 98.0, "DD-PBE0": 97.2, "r²SCAN": 112.0, "PBEsol": 69.0}, {"member": "v_N, S = 1/2", "HSE06": 30.9, "DD-PBE0": 30.8, "r²SCAN": 33.2, "PBEsol": 28.9}], "agreement": {"margin": 1.0, "all methods": {"on_each_member's_sign": {"agree": 13, "disagree": 0}, "on_each_pair's_order": {"agree": 64, "disagree": 2, "too_close_to_tell": 12}}, "DD-PBE0 against HSE06": {"on_each_member's_sign": {"agree": 13, "disagree": 0}, "on_each_pair's_order": {"agree": 68, "disagree": 0, "too_close_to_tell": 10}, "mean_difference": -0.182, "mean_absolute_difference_as_percent_of_the_mean_size": 0.5, "mean_absolute_difference_in_changes_between_members_as_percent_of_their_mean_size": 0.8}, "r²SCAN against HSE06": {"on_each_member's_sign": {"agree": 13, "disagree": 0}, "on_each_pair's_order": {"agree": 66, "disagree": 0, "too_close_to_tell": 12}, "mean_difference": 3.4, "mean_absolute_difference_as_percent_of_the_mean_size": 8.1, "mean_absolute_difference_in_changes_between_members_as_percent_of_their_mean_size": 6.3}, "PBEsol against HSE06": {"on_each_member's_sign": {"agree": 13, "disagree": 0}, "on_each_pair's_order": {"agree": 66, "disagree": 2, "too_close_to_tell": 10}, "mean_difference": -4.55, "mean_absolute_difference_as_percent_of_the_mean_size": 12.9, "mean_absolute_difference_in_changes_between_members_as_percent_of_their_mean_size": 20.3}}}]}